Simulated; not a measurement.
{"material": "Pnnm CaCl₂(110) on R-3c FeBO₃(0001)", "family": "junctions of semiconductors and insulators", "design": {"substrate": "FeBO3", "film": "CaCl2", "fit": 1}, "method": "One abrupt interface between two stoichiometric slabs in vacuum, at 0 K, with the film strained to the substrate. Indices are on the axes of each space group's standard setting. Each crystal was relaxed beforehand in r²SCAN+rVV10 in VASP. The learned potential PET-MAD ranked its faces and endings, and with D3 chose the arrangement, and but for magnetic metals and some other magnets set the film's thinning and inner displacements and each slab's far face, which DFT holds as they are. r²SCAN+rVV10 in our DFT code (PAW, 480 eV, dipole correction) relaxed up to 6 Å on each side of the interface, and the same atoms of each slab alone, for up to three pairs of endings. The values are those of the pair with the highest work of separation less the cost of its two cuts, which is the potential's less what the bare slabs gain in DFT. Band edges are those of the unstrained bulk crystals in HSE06, plus any spin–orbit shift from r²SCAN in VASP, lined up by the atoms' potentials in each slab's middle, and followed to the interface along any field there.", "check_against_measurements": {"summary": "The valence offsets were compared with published measurements on 103 pairs, whatever face was measured, and the conduction offsets on 40, many of them derived from measured gaps. They were 0.91 and 0.93 eV off (root mean square). Half of the valence offsets were within 0.38 eV, but 19 missed by over 1 eV, and the worst by 3.9 eV. Sorted afterwards, those with a face that is said to be made neutral by a partly filled plane, or with a warning of a field, did no better than predicting no change, and those with a gap of over 6 eV were about 1.2 eV off. The work and the dipole are unchecked. About a fifth of the library was added after this comparison: most of its magnets, ordered alloys and semimetals, every crystal of over 24 atoms, and those with Pr, Nd or a noble gas.", "properties": {"valence offset": {"bar": "missed, with a mean error in a change of 0.92 eV, against a bar of 0.35 and 1.76 for predicting no change", "least_change_taken_as_resolved": "0.95 eV"}, "conduction offset": {"bar": "missed, with a mean error in a change of 0.70 eV, against a bar of 0.35 and 1.42 for predicting no change", "least_change_taken_as_resolved": "0.95 eV"}}}, "known_limit": "Our DFT code often warns that a k-mesh, which is shifted off Γ, lacks the crystal's symmetry. For 107 bulk crystals with that warning, the HSE06 gaps were within 0.1 eV of VASP's. Its effect on the slabs is untested.", "warnings": ["HSE06 can miss a magnet's gap by over 1 eV. It makes those of iron(III)'s and chromium(III)'s oxides too wide, and those of manganese(II)'s compounds too narrow.", "Nothing tests how far the two crystals would react in time, or whether this interface could be grown. Other faces, endings or oxygen contents can give very different values."], "caution": "Some of these results are doubtful; see the notes after them.", "substrate": {"formula": "FeBO3", "space_group": "R-3c", "lattice_lengths_A": [4.614, 4.614, 14.378], "face": "(0001)", "cells_in_the_ending": 2, "outer_planes_before_relaxing": "BO₃, Fe₂ at 1.2 Å, B₂O₆ at 2.4 Å", "on_the_relaxed_bare_face": "each element's outermost atom lies at a depth of 0.0 Å for B, 0.0 Å for O and 1.1 Å for Fe", "space_group_note": "The group is that without the spins. The cell was relaxed in a magnetic order of lower symmetry.", "hse06_gap_eV": 3.73, "r2scan_rvv10_gap_without_spin_orbit_coupling_eV": 1.78, "spin_orbit_coupling_included": false, "bare_ionisation_energy_eV": 9.03, "bare_electron_affinity_eV": 5.3}, "film": {"formula": "CaCl2", "space_group": "Pnnm", "lattice_lengths_A": [6.204, 6.471, 4.142], "face": "(110)", "cells_in_the_ending": 1, "outer_planes_before_relaxing": "Cl, Ca₂Cl at 1.7 Å, Cl at 2.1 Å", "on_the_relaxed_bare_face": "each element's outermost atom lies at a depth of 0.0 Å for Cl and 1.7 Å for Ca", "note": "The lattice lengths are the unstrained crystal's, and the bare levels the strained film's.", "hse06_gap_eV": 7.04, "r2scan_rvv10_gap_without_spin_orbit_coupling_eV": 6.0, "spin_orbit_coupling_included": false, "bare_ionisation_energy_eV": 9.07, "bare_electron_affinity_eV": 2.02}, "fit": "2 cells of CaCl₂(110) on 4 of FeBO₃(0001), with [001] along [1-100], in 73.7 Å² and 220 atoms; the film is strained by +2.9% and −3.5% in the plane and +1.1% along its normal", "values": {"valence_offset_eV": 0.79, "conduction_offset_eV": 4.11, "work_of_separation_J_per_m2": 0.64, "shortest_distance_across_A": 2.29, "interface_dipole_eV": 0.83, "alignment": "staggered (type II), with the lower conduction edge in FeBO₃ and the higher valence edge in CaCl₂"}, "standard_errors": {}, "definitions": {"valence_offset_eV": "The film's valence edge less the substrate's.", "conduction_offset_eV": "The film's conduction edge less the substrate's.", "work_of_separation_J_per_m2": "The energy to part the interface into two relaxed slabs, with the film still strained.", "shortest_distance_across_A": "The shortest distance between an atom of the substrate and one of the film.", "interface_dipole_eV": "How far joining raises the film's levels against the substrate's, from where a common vacuum level puts them."}, "search": ["the learned potential PET-MAD, with D3's dispersion, relaxed 32 placings, and has a work of separation of 0.68 J/m² for this one", "FeBO₃(0001) is made neutral by a partly filled outer plane, and ends, before relaxing and in 2 cells of its face, in BO₃, Fe₂ at 1.2 Å, B₂O₆ at 2.4 Å", "CaCl₂ ends, before relaxing and in one cell of its face, in Cl, Ca₂Cl at 1.7 Å, Cl at 2.1 Å", "the potential has no spin, and was given Ga in place of Fe"], "other_endings": [], "bonding": "shortest distance across 2.29 Å (Cl–Fe, the film's atom first); contacts within 1.17 times their covalent radii and 0.7 Å of both atoms' shortest: Cl–Fe 2.7 per nm² at 2.29–2.59 Å, Ca–O 8.1 per nm² at 2.36–2.57 Å", "magnetism": ["bulk FeBO₃ is antiferromagnetic, with 4.1 µB on Fe, which came lowest from 6 collinear starts in VASP's r²SCAN before it was relaxed, by 56 meV for each magnetic atom; longer and non-collinear orders weren't tried, and the real crystal's may differ", "in our DFT code's spheres, which differ from VASP's, its magnetic atoms nearest the interface have 3.7 to 3.8 µB on Fe, against 3.6 µB on Fe at the bare face; inside the slab they have 3.9 µB on Fe", "FeBO₃'s cells are counted as magnetic ones, and its slab's moments needn't cancel", "with spins started as in the bulk, the joined cell has 0.0 µB, and its parts 0.0"], "moments_of_the_structures_atoms_bohr_magnetons": [0.01, 0.23, 0.17, 0.19, 3.54, 3.61, 0.0, 0.04, 0.03, 0.03, 0.0, -0.06, 0.01, -0.04, -3.85, -3.85, -0.0, 0.02, 0.0, 0.01, 0.0, -0.01, -0.01, 0.0, 3.9, 3.89, 0.0, -0.0, -0.0, -0.0, -0.0, 0.0, 0.0, -0.0, -3.93, -3.93, -0.0, -0.0, -0.0, 0.0, 0.0, 0.0, -0.0, -0.0, 3.93, 3.93, -0.0, -0.0, -0.0, -0.0, 0.0, 0.0, 0.0, -0.0, -3.91, -3.91, -0.0, 0.0, -0.01, 0.0, 0.0, 0.01, 0.01, -0.01, 3.9, 3.89, 0.0, -0.03, 0.04, -0.04, -0.0, 0.0, -0.0, 0.01, -3.79, -3.75, -0.16, -0.15, -0.01, -0.14, 0.01, 0.23, 0.17, 0.19, 3.54, 3.6, 0.0, 0.03, 0.03, 0.03, 0.0, -0.06, 0.01, -0.04, -3.85, -3.85, -0.0, 0.02, 0.0, 0.01, 0.0, -0.01, -0.01, 0.0, 3.9, 3.89, 0.0, -0.0, -0.0, -0.0, -0.0, 0.0, 0.0, -0.0, -3.93, -3.93, -0.0, -0.0, 0.0, 0.0, 0.0, 0.0, -0.0, -0.0, 3.93, 3.93, -0.0, -0.0, 0.0, 0.0, 0.0, 0.0, 0.0, -0.0, -3.92, -3.92, -0.0, -0.0, -0.01, 0.0, 0.0, -0.0, 0.0, 0.0, 3.88, 3.9, -0.0, 0.02, 0.02, -0.03, -0.0, -0.04, -0.02, 0.04, -3.72, -3.68, -0.16, -0.13, -0.01, -0.12, -0.0, 0.0, -0.0, 0.0, 0.0, 0.0, 0.0, 0.0, -0.0, -0.0, 0.0, 0.0, -0.0, -0.0, -0.0, -0.0, -0.0, -0.0, -0.0, -0.0, -0.0, -0.0, -0.0, -0.0, -0.0, -0.02, -0.0, -0.0, -0.02, -0.11, -0.0, 0.0, -0.0, 0.0, 0.0, -0.0, 0.0, -0.0, -0.0, 0.0, 0.0, -0.0, -0.0, -0.0, -0.0, -0.0, -0.0, -0.0, -0.0, -0.0, -0.0, -0.0, -0.0, -0.0, -0.0, -0.01, -0.0, -0.01, -0.02, -0.1], "structure": {"cell_A": [[-6.921, -3.996, 0.0], [4.614, -7.992, 0.0], [0.0, 0.0, 56.0]], "symbols": "B O O O Fe Fe B O O O B O O O Fe Fe B O O O B O O O Fe Fe B O O O B O O O Fe Fe B O O O B O O O Fe Fe B O O O B O O O Fe Fe B O O O B O O O Fe Fe B O O O B O O O Fe Fe O O B O B O O O Fe Fe B O O O B O O O Fe Fe B O O O B O O O Fe Fe B O O O B O O O Fe Fe B O O O B O O O Fe Fe B O O O B O O O Fe Fe B O O O B O O O Fe Fe B O O O B O O O Fe Fe O O B O Cl Cl Ca Ca Cl Cl Cl Cl Ca Ca Cl Cl Cl Cl Ca Ca Cl Cl Cl Cl Ca Ca Cl Cl Cl Cl Ca Ca Cl Cl Cl Cl Ca Ca Cl Cl Cl Cl Ca Ca Cl Cl Cl Cl Ca Ca Cl Cl Cl Cl Ca Ca Cl Cl Cl Cl Ca Ca Cl Cl", "substrate_atoms": 160, "positions_from_the_learned_potential_A": [[2.24, -4.11, 7.55], [0.84, -4.33, 7.55], [-4.1, -6.88, 7.57], [-6.21, -5.22, 7.62], [0.12, -5.19, 8.92], [-4.76, -5.55, 8.64], [-2.34, -6.63, 9.67], [-0.79, -3.8, 9.83], [-3.24, -2.63, 9.54], [-0.66, -1.46, 10.02], [-0.02, -2.66, 9.95], [-5.26, -3.83, 9.89], [1.34, -2.73, 9.98], [-3.02, -5.42, 9.67], [-2.37, -4.02, 10.97], [-4.54, -7.97, 11.08], [-4.6, -5.32, 12.21], [0.68, -4.14, 12.22], [-5.97, -5.31, 12.24], [-1.65, -2.55, 12.19], [-0.01, -5.33, 12.2], [-3.91, -4.12, 12.17], [-1.4, -5.35, 12.12], [-3.9, -6.5, 12.2], [0.0, -2.66, 13.36], [-2.31, -6.66, 13.36], [-2.31, -4.0, 14.56], [-0.69, -1.19, 14.56], [-0.93, -4.0, 14.56], [-5.3, -6.8, 14.56], [-4.61, -7.99, 14.56], [-3.0, -5.19, 14.56], [-5.54, -4.0, 14.56], [-3.0, -2.8, 14.56], [0.0, -5.33, 15.76], [-4.61, -5.33, 15.76], [-2.31, -6.66, 16.95], [0.69, -1.47, 16.95], [-3.69, -6.66, 16.95], [0.69, -3.86, 16.95], [0.0, -2.66, 16.95], [-1.62, -5.47, 16.95], [-1.38, -2.66, 16.95], [-3.92, -3.86, 16.95], [-4.61, -7.99, 18.15], [-2.31, -4.0, 18.15], [0.0, -5.33, 19.35], [-5.3, -6.52, 19.35], [-0.93, -1.33, 19.35], [-5.3, -4.13, 19.35], [-4.61, -5.33, 19.35], [-3.0, -2.53, 19.35], [-3.24, -5.33, 19.35], [-0.69, -4.13, 19.35], [0.0, -2.66, 20.55], [-2.31, -6.66, 20.55], [-2.29, -4.0, 21.72], [-3.94, -6.8, 21.68], [-3.68, -3.99, 21.7], [0.67, -1.2, 21.71], [2.3, -4.0, 21.7], [-1.59, -2.81, 21.76], [0.92, -3.99, 21.75], [-1.58, -5.18, 21.73], [-4.65, -5.36, 22.82], [0.04, -5.27, 22.94], [-0.03, -2.63, 24.2], [-5.26, -3.86, 23.94], [1.33, -2.65, 24.03], [-2.98, -5.46, 23.92], [-2.3, -6.64, 23.96], [-0.73, -3.84, 24.3], [-3.22, -2.59, 24.09], [-0.75, -1.44, 24.18], [-4.44, -7.83, 25.27], [-2.43, -4.14, 25.21], [-3.91, -3.87, 26.3], [-4.01, -6.21, 26.18], [-4.69, -5.06, 26.32], [-6.07, -5.08, 26.36], [-0.07, -0.12, 7.55], [3.14, -8.32, 7.55], [-1.79, -10.87, 7.57], [-3.91, -9.21, 7.62], [2.43, -9.19, 8.92], [-2.46, -9.55, 8.64], [-0.03, -10.63, 9.67], [1.52, -7.79, 9.83], [-0.93, -6.63, 9.54], [1.64, -5.45, 10.02], [2.29, -6.65, 9.95], [-2.95, -7.83, 9.89], [3.65, -6.72, 9.98], [-0.71, -9.41, 9.67], [-0.07, -8.02, 10.97], [-6.85, -3.97, 11.08], [-2.3, -9.31, 12.21], [2.98, -8.14, 12.22], [-3.67, -9.31, 12.24], [0.66, -6.54, 12.19], [2.29, -9.33, 12.2], [-1.61, -8.12, 12.17], [0.91, -9.35, 12.12], [-1.6, -10.5, 12.2], [2.31, -6.66, 13.36], [0.0, -10.66, 13.36], [0.0, -7.99, 14.56], [1.62, -5.19, 14.56], [1.38, -7.99, 14.56], [-3.0, -10.79, 14.56], [-2.31, -11.99, 14.56], [-0.69, -9.19, 14.56], [-3.24, -7.99, 14.56], [-0.69, -6.8, 14.56], [2.31, -9.32, 15.76], [-2.31, -9.32, 15.76], [0.0, -10.66, 16.95], [3.0, -5.47, 16.95], [-1.38, -10.66, 16.95], [3.0, -7.85, 16.95], [2.31, -6.66, 16.95], [0.69, -9.46, 16.95], [0.93, -6.66, 16.95], [-1.62, -7.85, 16.95], [-2.31, -11.99, 18.15], [0.0, -7.99, 18.15], [2.31, -9.32, 19.35], [-3.0, -10.52, 19.35], [1.38, -5.33, 19.35], [-3.0, -8.13, 19.35], [-2.31, -9.32, 19.35], [-0.69, -6.52, 19.35], [-0.93, -9.32, 19.35], [1.62, -8.13, 19.35], [2.31, -6.66, 20.55], [0.0, -10.66, 20.55], [0.02, -7.98, 21.71], [-1.64, -10.8, 21.68], [-1.36, -7.99, 21.69], [2.98, -5.19, 21.71], [4.6, -7.99, 21.69], [0.72, -6.79, 21.79], [3.22, -7.99, 21.76], [0.71, -9.17, 21.74], [-2.34, -9.33, 22.81], [-2.28, -1.34, 22.9], [2.29, -6.6, 24.22], [-2.96, -7.83, 23.94], [3.65, -6.63, 24.06], [-0.72, -9.5, 23.94], [-4.58, -2.67, 23.98], [1.63, -7.82, 24.33], [-0.92, -6.62, 24.05], [1.61, -5.41, 24.23], [-6.8, -3.93, 25.1], [-0.11, -8.03, 25.0], [-0.71, -8.83, 26.5], [-2.15, -10.73, 26.53], [-2.04, -9.37, 26.48], [-3.11, -8.57, 26.44], [-1.51, -6.45, 48.45], [-1.65, -10.2, 47.19], [-3.68, -2.7, 46.58], [-3.09, -7.71, 46.78], [-4.51, -5.26, 46.39], [-1.21, -6.96, 44.87], [-3.91, -2.28, 43.96], [-4.09, -5.96, 42.44], [-1.44, -6.56, 42.16], [-5.47, -3.56, 42.16], [-2.25, -9.15, 41.89], [-3.64, -2.74, 40.34], [-1.64, -6.21, 39.45], [-1.88, -9.79, 37.91], [-3.84, -2.39, 37.64], [-3.27, -7.39, 37.64], [-4.65, -4.99, 37.36], [-1.43, -6.57, 35.82], [0.57, -10.04, 34.93], [-4.28, -5.62, 33.38], [-1.63, -6.22, 33.11], [-1.06, -11.21, 33.11], [-2.44, -8.81, 32.83], [-3.86, -2.26, 31.33], [-1.91, -6.16, 30.45], [-1.99, -9.5, 29.26], [0.48, -10.18, 28.2], [-3.45, -7.18, 28.29], [-4.67, -4.74, 29.13], [-1.41, -5.72, 26.8], [1.95, -4.45, 48.45], [1.81, -8.21, 47.19], [-0.22, -0.7, 46.58], [0.37, -5.71, 46.78], [-1.05, -3.26, 46.39], [2.25, -4.96, 44.87], [-0.45, -0.28, 43.96], [-0.63, -3.96, 42.44], [2.02, -4.56, 42.16], [-2.01, -1.56, 42.16], [1.21, -7.15, 41.89], [-0.18, -0.74, 40.34], [1.82, -4.21, 39.45], [1.58, -7.79, 37.91], [-0.38, -0.39, 37.64], [0.2, -5.39, 37.64], [-1.19, -2.99, 37.36], [2.03, -4.57, 35.82], [4.03, -8.04, 34.93], [-0.82, -3.62, 33.38], [1.83, -4.22, 33.11], [2.4, -9.22, 33.11], [1.02, -6.82, 32.83], [-0.45, -0.35, 31.32], [1.77, -3.96, 30.45], [1.62, -7.53, 28.13], [-0.29, -0.19, 28.43], [0.12, -5.41, 29.01], [-1.5, -2.66, 28.44], [1.06, -4.02, 27.05]], "relaxed_positions_A": [[2.24, -4.11, 7.55], [0.84, -4.33, 7.55], [-4.1, -6.88, 7.57], [-6.21, -5.22, 7.62], [0.12, -5.19, 8.92], [-4.76, -5.55, 8.64], [-2.34, -6.63, 9.67], [-0.79, -3.8, 9.83], [-3.24, -2.63, 9.54], [-0.66, -1.46, 10.02], [-0.02, -2.66, 9.95], [-5.26, -3.83, 9.89], [1.34, -2.73, 9.98], [-3.02, -5.42, 9.67], [-2.37, -4.02, 10.97], [-4.54, -7.97, 11.08], [-4.6, -5.32, 12.21], [0.68, -4.14, 12.22], [-5.97, -5.31, 12.24], [-1.65, -2.55, 12.19], [-0.01, -5.33, 12.2], [-3.91, -4.12, 12.17], [-1.4, -5.35, 12.12], [-3.9, -6.5, 12.2], [0.0, -2.66, 13.36], [-2.31, -6.66, 13.36], [-2.31, -4.0, 14.56], [-0.69, -1.19, 14.56], [-0.93, -4.0, 14.56], [-5.3, -6.8, 14.56], [-4.61, -7.99, 14.56], [-3.0, -5.19, 14.56], [-5.54, -4.0, 14.56], [-3.0, -2.8, 14.56], [0.0, -5.33, 15.76], [-4.61, -5.33, 15.76], [-2.31, -6.66, 16.95], [0.69, -1.47, 16.95], [-3.69, -6.66, 16.95], [0.69, -3.86, 16.95], [0.0, -2.66, 16.95], [-1.62, -5.47, 16.95], [-1.38, -2.66, 16.95], [-3.92, -3.86, 16.95], [-4.61, -7.99, 18.15], [-2.31, -4.0, 18.15], [0.0, -5.33, 19.35], [-5.3, -6.52, 19.35], [-0.93, -1.33, 19.35], [-5.3, -4.13, 19.35], [-4.61, -5.33, 19.35], [-3.0, -2.53, 19.35], [-3.24, -5.33, 19.35], [-0.69, -4.13, 19.35], [0.0, -2.66, 20.55], [-2.31, -6.66, 20.55], [-2.29, -3.99, 21.76], [-3.94, -6.79, 21.7], [-3.67, -3.99, 21.73], [0.67, -1.19, 21.72], [2.3, -3.99, 21.72], [-1.6, -2.8, 21.79], [0.92, -3.99, 21.75], [-1.59, -5.18, 21.75], [-4.65, -5.35, 22.89], [0.05, -5.25, 23.0], [-0.02, -2.65, 24.25], [-5.27, -3.82, 24.03], [1.34, -2.64, 24.1], [-2.97, -5.44, 24.01], [-2.29, -6.63, 24.0], [-0.71, -3.85, 24.34], [-3.22, -2.61, 24.19], [-0.74, -1.47, 24.21], [-4.41, -7.83, 25.38], [-2.43, -4.13, 25.33], [-3.93, -3.87, 26.44], [-4.0, -6.21, 26.32], [-4.7, -5.05, 26.48], [-6.07, -5.09, 26.47], [-0.07, -0.12, 7.55], [3.14, -8.32, 7.55], [-1.79, -10.87, 7.57], [-3.91, -9.21, 7.62], [2.43, -9.19, 8.92], [-2.46, -9.55, 8.64], [-0.03, -10.63, 9.67], [1.52, -7.79, 9.83], [-0.93, -6.63, 9.54], [1.64, -5.45, 10.02], [2.29, -6.65, 9.95], [-2.95, -7.83, 9.89], [3.65, -6.72, 9.98], [-0.71, -9.41, 9.67], [-0.07, -8.02, 10.97], [-6.85, -3.97, 11.08], [-2.3, -9.31, 12.21], [2.98, -8.14, 12.22], [-3.67, -9.31, 12.24], [0.66, -6.54, 12.19], [2.29, -9.33, 12.2], [-1.61, -8.12, 12.17], [0.91, -9.35, 12.12], [-1.6, -10.5, 12.2], [2.31, -6.66, 13.36], [0.0, -10.66, 13.36], [0.0, -7.99, 14.56], [1.62, -5.19, 14.56], [1.38, -7.99, 14.56], [-3.0, -10.79, 14.56], [-2.31, -11.99, 14.56], [-0.69, -9.19, 14.56], [-3.24, -7.99, 14.56], [-0.69, -6.8, 14.56], [2.31, -9.32, 15.76], [-2.31, -9.32, 15.76], [0.0, -10.66, 16.95], [3.0, -5.47, 16.95], [-1.38, -10.66, 16.95], [3.0, -7.85, 16.95], [2.31, -6.66, 16.95], [0.69, -9.46, 16.95], [0.93, -6.66, 16.95], [-1.62, -7.85, 16.95], [-2.31, -11.99, 18.15], [0.0, -7.99, 18.15], [2.31, -9.32, 19.35], [-3.0, -10.52, 19.35], [1.38, -5.33, 19.35], [-3.0, -8.13, 19.35], [-2.31, -9.32, 19.35], [-0.69, -6.52, 19.35], [-0.93, -9.32, 19.35], [1.62, -8.13, 19.35], [2.31, -6.66, 20.55], [0.0, -10.66, 20.55], [0.02, -7.97, 21.75], [-1.63, -10.8, 21.7], [-1.36, -7.98, 21.7], [2.98, -5.18, 21.72], [4.6, -7.99, 21.72], [0.72, -6.79, 21.8], [3.22, -7.99, 21.76], [0.71, -9.17, 21.76], [-2.33, -9.33, 22.88], [-2.29, -1.32, 22.98], [2.3, -6.6, 24.26], [-2.96, -7.81, 23.97], [3.66, -6.61, 24.1], [-0.69, -9.45, 24.04], [-4.58, -2.63, 24.1], [1.64, -7.82, 24.4], [-0.91, -6.64, 24.05], [1.61, -5.42, 24.27], [-6.82, -3.96, 25.18], [-0.1, -7.96, 25.22], [-0.7, -9.0, 26.63], [-2.27, -10.77, 26.66], [-2.04, -9.43, 26.63], [-3.06, -8.56, 26.52], [-1.53, -6.44, 48.51], [-1.68, -10.19, 47.25], [-3.7, -2.69, 46.64], [-3.11, -7.7, 46.84], [-4.53, -5.25, 46.45], [-1.24, -6.95, 44.93], [-3.93, -2.27, 44.02], [-4.11, -5.95, 42.5], [-1.46, -6.55, 42.22], [-5.5, -3.55, 42.22], [-2.27, -9.14, 41.95], [-3.66, -2.73, 40.4], [-1.66, -6.2, 39.51], [-1.9, -9.77, 37.97], [-3.87, -2.38, 37.7], [-3.29, -7.37, 37.7], [-4.68, -4.98, 37.42], [-1.45, -6.55, 35.88], [0.55, -10.03, 34.99], [-4.31, -5.61, 33.44], [-1.66, -6.21, 33.17], [-1.08, -11.2, 33.17], [-2.47, -8.8, 32.89], [-3.87, -2.23, 31.31], [-1.93, -6.14, 30.49], [-2.05, -9.52, 29.34], [0.47, -10.2, 28.39], [-3.45, -7.22, 28.41], [-4.7, -4.79, 29.18], [-1.32, -5.93, 26.83], [1.93, -4.44, 48.51], [1.79, -8.19, 47.25], [-0.24, -0.69, 46.64], [0.35, -5.7, 46.84], [-1.07, -3.25, 46.45], [2.22, -4.95, 44.93], [-0.47, -0.27, 44.02], [-0.65, -3.95, 42.5], [2.0, -4.55, 42.22], [-2.04, -1.55, 42.22], [1.19, -7.14, 41.95], [-0.2, -0.73, 40.4], [1.8, -4.2, 39.51], [1.56, -7.78, 37.97], [-0.41, -0.38, 37.7], [0.17, -5.38, 37.7], [-1.22, -2.98, 37.42], [2.01, -4.56, 35.88], [4.01, -8.03, 34.99], [-0.85, -3.61, 33.44], [1.8, -4.21, 33.17], [2.38, -9.2, 33.17], [0.99, -6.81, 32.89], [-0.48, -0.37, 31.33], [1.76, -3.96, 30.49], [1.59, -7.56, 28.13], [-0.33, -0.22, 28.53], [0.14, -5.47, 29.11], [-1.52, -2.71, 28.28], [1.05, -4.08, 27.13]], "largest_force_eV_per_A": 0.074}, "notes_on_the_results": {"warnings": ["Alone, the slab of FeBO₃ has states deep in its gap, as a face that isn't fully reconstructed does. Its bare levels, the dipole and the work may therefore be far from a real surface's, and so may the line-up where the crystals hardly bond.", "The joined cell has rearranged, moving an atom of O in FeBO₃ by 1.3 Å, and another search could end elsewhere."]}, "run_times": ["structure search with the learned potential PET-MAD and D3 (220 atoms): 1,005 s on 16 vCPUs (AMD EPYC).", "r²SCAN+rVV10 potentials and edges of a bulk crystal in our DFT code, 2 runs (6 to 10 atoms): 4 to 12 s each on 16 vCPUs (AMD EPYC).", "HSE06 band edges of a bulk crystal in our DFT code, 2 runs (6 to 10 atoms): 8 to 19 s each on 16 vCPUs (AMD EPYC).", "r²SCAN+rVV10 relaxation of a slab in our DFT code, 3 runs (60 to 220 atoms): 29 to 1,620 s each on 16 vCPUs (AMD EPYC).", "r²SCAN+rVV10 single point of a slab in our DFT code (220 atoms): 250 s on 60 vCPUs (Intel Xeon).", "r²SCAN+rVV10 single point of a slab in our DFT code, 2 runs (60 to 160 atoms): 18 to 136 s each on 16 vCPUs (AMD EPYC)."]}